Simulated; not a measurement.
{"series": "Ordered monolayers: R = 11-hydroxyundecyl; bare Ru(0001); 3.97 molecules per nm²", "what_changes": "the head", "about": "These values are gathered from the members' own records, and the series may have further members that aren't given here. A pair of members is compared in the methods that have both. The methods disagree on it if two put it in opposite orders, each by more than any stated margin, and it's otherwise too close to tell if one is within that margin. Signs are counted likewise. A percentage is null where the mean size is within the margin. Agreement between methods doesn't show that they're right.", "quantities": [{"quantity": "the energy of the equation, per molecule, in eV", "methods_and_checks": ["Plane-wave PAW DFT in VASP 6.6.1, at 0 K with no vibrations. rev-vdW-DF2 relaxed the structures, and r²SCAN+rVV10, optB88-vdW and BEEF-vdW are single points on those. These calculations missed our marks against measured monolayers, as their changes of work function are off by 69 to 87%, mostly too negative, and their energies are unchecked. A second, harder search of 55 random layers found a packing over 0.1 eV lower for 3 of them, by up to 0.3 eV (16%). It moved their changes of work function, which depend strongly on the packing, by about 0.14 eV (12%) on average, and by up to 1.6 eV."], "members": [{"member": "R–COOH → RCOO* + ½ H₂", "rev-vdW-DF2": -2.2, "r²SCAN+rVV10": -2.38, "optB88-vdW": -2.67, "BEEF-vdW": -1.66}, {"member": "R–SH → RS* + ½ H₂", "rev-vdW-DF2": -3.11, "r²SCAN+rVV10": -3.31, "optB88-vdW": -3.37, "BEEF-vdW": -2.49}], "agreement": {"margin": 0.1, "all methods": {"on_each_member's_sign": {"agree": 2, "disagree": 0}, "on_each_pair's_order": {"agree": 1, "disagree": 0}}, "r²SCAN+rVV10 against rev-vdW-DF2": {"on_each_member's_sign": {"agree": 2, "disagree": 0}, "on_each_pair's_order": {"agree": 1, "disagree": 0}, "mean_difference": -0.19, "mean_absolute_difference_as_percent_of_the_mean_size": 7.2, "mean_absolute_difference_in_changes_between_members_as_percent_of_their_mean_size": 2.2}, "optB88-vdW against rev-vdW-DF2": {"on_each_member's_sign": {"agree": 2, "disagree": 0}, "on_each_pair's_order": {"agree": 1, "disagree": 0}, "mean_difference": -0.365, "mean_absolute_difference_as_percent_of_the_mean_size": 13.7, "mean_absolute_difference_in_changes_between_members_as_percent_of_their_mean_size": 23.1}, "BEEF-vdW against rev-vdW-DF2": {"on_each_member's_sign": {"agree": 2, "disagree": 0}, "on_each_pair's_order": {"agree": 1, "disagree": 0}, "mean_difference": 0.58, "mean_absolute_difference_as_percent_of_the_mean_size": 21.8, "mean_absolute_difference_in_changes_between_members_as_percent_of_their_mean_size": 8.8}}}, {"quantity": "the change of work function, in eV", "methods_and_checks": ["Plane-wave PAW DFT in VASP 6.6.1, at 0 K with no vibrations. rev-vdW-DF2 relaxed the structures, and r²SCAN+rVV10, optB88-vdW and BEEF-vdW are single points on those. These calculations missed our marks against measured monolayers, as their changes of work function are off by 69 to 87%, mostly too negative, and their energies are unchecked. A second, harder search of 55 random layers found a packing over 0.1 eV lower for 3 of them, by up to 0.3 eV (16%). It moved their changes of work function, which depend strongly on the packing, by about 0.14 eV (12%) on average, and by up to 1.6 eV."], "members": [{"member": "R–COOH → RCOO* + ½ H₂", "rev-vdW-DF2": -2.68, "r²SCAN+rVV10": -2.7, "optB88-vdW": -2.63, "BEEF-vdW": -2.49}, {"member": "R–SH → RS* + ½ H₂", "rev-vdW-DF2": -2.93, "r²SCAN+rVV10": -2.94, "optB88-vdW": -2.88, "BEEF-vdW": -2.72}], "agreement": {"margin": 0.3, "all methods": {"on_each_member's_sign": {"agree": 2, "disagree": 0}, "on_each_pair's_order": {"agree": 0, "disagree": 0, "too_close_to_tell": 1}}, "r²SCAN+rVV10 against rev-vdW-DF2": {"on_each_member's_sign": {"agree": 2, "disagree": 0}, "on_each_pair's_order": {"agree": 0, "disagree": 0, "too_close_to_tell": 1}, "mean_difference": -0.015, "mean_absolute_difference_as_percent_of_the_mean_size": 0.5, "mean_absolute_difference_in_changes_between_members_as_percent_of_their_mean_size": null}, "optB88-vdW against rev-vdW-DF2": {"on_each_member's_sign": {"agree": 2, "disagree": 0}, "on_each_pair's_order": {"agree": 0, "disagree": 0, "too_close_to_tell": 1}, "mean_difference": 0.05, "mean_absolute_difference_as_percent_of_the_mean_size": 1.8, "mean_absolute_difference_in_changes_between_members_as_percent_of_their_mean_size": null}, "BEEF-vdW against rev-vdW-DF2": {"on_each_member's_sign": {"agree": 2, "disagree": 0}, "on_each_pair's_order": {"agree": 0, "disagree": 0, "too_close_to_tell": 1}, "mean_difference": 0.2, "mean_absolute_difference_as_percent_of_the_mean_size": 7.1, "mean_absolute_difference_in_changes_between_members_as_percent_of_their_mean_size": null}}}]}